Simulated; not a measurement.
{"material": "Fdd2 TiP₂S₆(110) on Fm-3m SrTe(100)", "family": "junctions of semiconductors and insulators", "design": {"substrate": "SrTe", "film": "TiP2S6", "fit": 1}, "method": "One abrupt interface between two stoichiometric slabs in vacuum, at 0 K, with the film strained to the substrate. Indices are on the axes of each space group's standard setting. Each crystal was relaxed beforehand in r²SCAN+rVV10 in VASP. The learned potential PET-MAD ranked its faces and endings, and with D3 chose the arrangement, and but for magnetic metals and some other magnets set the film's thinning and inner displacements and each slab's far face, which DFT holds as they are. r²SCAN+rVV10 in our DFT code (PAW, 480 eV, dipole correction) relaxed up to 6 Å on each side of the interface, and the same atoms of each slab alone, for up to three pairs of endings. The values are those of the pair with the highest work of separation less the cost of its two cuts, which is the potential's less what the bare slabs gain in DFT. Band edges are those of the unstrained bulk crystals in HSE06, plus any spin–orbit shift from r²SCAN in VASP, lined up by the atoms' potentials in each slab's middle, and followed to the interface along any field there.", "check_against_measurements": {"summary": "The valence offsets were compared with published measurements on 103 pairs, whatever face was measured, and the conduction offsets on 40, many of them derived from measured gaps. They were 0.91 and 0.93 eV off (root mean square). Half of the valence offsets were within 0.38 eV, but 19 missed by over 1 eV, and the worst by 3.9 eV. Sorted afterwards, those with a face that is said to be made neutral by a partly filled plane, or with a warning of a field, did no better than predicting no change, and those with a gap of over 6 eV were about 1.2 eV off. The work and the dipole are unchecked. About a fifth of the library was added after this comparison: most of its magnets, ordered alloys and semimetals, every crystal of over 24 atoms, and those with Pr, Nd or a noble gas.", "properties": {"valence offset": {"bar": "missed, with a mean error in a change of 0.92 eV, against a bar of 0.35 and 1.76 for predicting no change", "least_change_taken_as_resolved": "0.95 eV"}, "conduction offset": {"bar": "missed, with a mean error in a change of 0.70 eV, against a bar of 0.35 and 1.42 for predicting no change", "least_change_taken_as_resolved": "0.95 eV"}}}, "known_limit": "Our DFT code often warns that a k-mesh, which is shifted off Γ, lacks the crystal's symmetry. For 107 bulk crystals with that warning, the HSE06 gaps were within 0.1 eV of VASP's. Its effect on the slabs is untested.", "warnings": ["Nothing tests how far the two crystals would react in time, or whether this interface could be grown. Other faces, endings or oxygen contents can give very different values."], "caution": "Some of these results are doubtful; see the notes after them.", "substrate": {"formula": "SrTe", "space_group": "Fm-3m", "lattice_lengths_A": [6.679, 6.679, 6.679], "face": "(100)", "cells_in_the_ending": 1, "outer_planes_before_relaxing": "SrTe, SrTe at 3.3 Å", "on_the_relaxed_bare_face": "each element's outermost atom lies at a depth of 0.0 Å for Te and 0.1 Å for Sr", "hse06_gap_eV": 2.2, "r2scan_rvv10_gap_without_spin_orbit_coupling_eV": 2.1, "spin_orbit_coupling_included": true, "bare_ionisation_energy_eV": 4.61, "bare_electron_affinity_eV": 2.42}, "film": {"formula": "TiP2S6", "space_group": "Fdd2", "lattice_lengths_A": [7.633, 11.07, 21.064], "face": "(110)", "cells_in_the_ending": 1, "outer_planes_before_relaxing": "S₂, S₄ at 0.4 Å, P at 0.8 Å, P at 1.6 Å (the cut goes through a plane of PS₆, and leaves it partly filled, with S₂)", "on_the_relaxed_bare_face": "each element's outermost atom lies at a depth of 0.0 Å for S, 0.5 Å for P and 1.4 Å for Ti", "note": "The lattice lengths are the unstrained crystal's, and the bare levels the strained film's.", "hse06_gap_eV": 2.33, "r2scan_rvv10_gap_without_spin_orbit_coupling_eV": 1.57, "spin_orbit_coupling_included": false, "bare_ionisation_energy_eV": 7.12, "bare_electron_affinity_eV": 4.8}, "fit": "1 cell of TiP₂S₆(110) on 6 of SrTe(100), with [1-10] along [001], in 133.8 Å² and 180 atoms; the film is strained by −0.7% and −4.9% in the plane and +1.5% along its normal", "values": {"valence_offset_eV": -1.74, "conduction_offset_eV": -1.61, "work_of_separation_J_per_m2": 0.25, "shortest_distance_across_A": 3.23, "interface_dipole_eV": 0.76, "alignment": "staggered (type II), with the lower conduction edge in TiP₂S₆ and the higher valence edge in SrTe"}, "standard_errors": {}, "definitions": {"valence_offset_eV": "The film's valence edge less the substrate's.", "conduction_offset_eV": "The film's conduction edge less the substrate's.", "work_of_separation_J_per_m2": "The energy to part the interface into two relaxed slabs, with the film still strained.", "shortest_distance_across_A": "The shortest distance between an atom of the substrate and one of the film.", "interface_dipole_eV": "How far joining raises the film's levels against the substrate's, from where a common vacuum level puts them."}, "search": ["the learned potential PET-MAD, with D3's dispersion, relaxed 32 placings, and has a work of separation of 0.35 J/m² for this one", "SrTe ends, before relaxing and in one cell of its face, in SrTe, SrTe at 3.3 Å", "TiP₂S₆ ends, before relaxing and in one cell of its face, in S₂, S₄ at 0.4 Å, P at 0.8 Å, P at 1.6 Å (the cut goes through a plane of PS₆, and leaves it partly filled, with S₂)"], "other_endings": [], "bonding": "shortest distance across 3.23 Å (S–Sr, the film's atom first); contacts within 1.17 times their covalent radii and 0.7 Å of both atoms' shortest: S–Sr 4.5 per nm² at 3.23–3.51 Å", "structure": {"cell_A": [[4.723, 4.723, 0.0], [-14.169, 14.169, 0.0], [0.0, 0.0, 53.76]], "symbols": "Sr Te Sr Te Sr Te Sr Te Sr Te Sr Te Sr Te Sr Te Sr Te Sr Te Sr Te Sr Te Sr Te Sr Te Sr Te Sr Te Sr Te Sr Te Sr Te Sr Te Sr Te Sr Te Sr Te Sr Te Sr Te Sr Te Sr Te Sr Te Sr Te Sr Te Sr Te Sr Te Sr Te Sr Te Sr Te Sr Te S S S S S S P P Ti Ti P P S S S S S S S S S S S S P P Ti Ti P P S S S S S S S S S S S S P P Ti Ti P P S S S S S S S S S S S S P P Ti Ti P P S S S S S S S S S S S S P P Ti Ti P P S S S S S S S S S S S S P P Ti Ti P P S S S S S S", "substrate_atoms": 72, "positions_from_the_learned_potential_A": [[-7.08, 11.81, 7.55], [-9.44, 9.45, 7.42], [-9.44, 9.45, 10.77], [-7.08, 11.81, 10.81], [-7.08, 11.81, 14.12], [-9.45, 9.45, 14.12], [-9.45, 9.45, 17.46], [-7.08, 11.81, 17.46], [-7.07, 11.79, 20.82], [-4.73, 14.17, 20.78], [-4.68, 14.12, 24.16], [-7.11, 11.81, 24.08], [-11.8, 11.81, 7.55], [-9.44, 14.17, 7.42], [-9.44, 14.17, 10.77], [-11.8, 11.81, 10.81], [-11.81, 11.81, 14.12], [-9.45, 14.17, 14.12], [-9.45, 14.17, 17.46], [-11.81, 11.81, 17.46], [-7.08, 16.5, 20.85], [-9.47, 14.17, 20.76], [-9.47, 14.15, 24.03], [-7.08, 16.49, 24.17], [-2.36, 7.09, 7.55], [-4.72, 4.73, 7.42], [-4.72, 4.73, 10.77], [-2.36, 7.09, 10.81], [-2.36, 7.08, 14.12], [-4.72, 4.72, 14.12], [-4.72, 4.72, 17.46], [-2.36, 7.08, 17.46], [-2.36, 7.08, 20.72], [-4.71, 4.72, 20.75], [-4.63, 4.71, 24.5], [-2.36, 7.19, 23.84], [-7.08, 7.09, 7.55], [-4.72, 9.45, 7.42], [-4.72, 9.45, 10.77], [-7.08, 7.09, 10.81], [-7.08, 7.08, 14.12], [-4.72, 9.45, 14.12], [-4.72, 9.45, 17.46], [-7.08, 7.08, 17.46], [-7.04, 7.06, 20.81], [-4.73, 9.47, 20.73], [-4.68, 9.44, 24.14], [-7.04, 7.11, 24.03], [-11.8, 16.53, 7.55], [-14.16, 14.17, 7.42], [-14.16, 14.17, 10.77], [2.36, 2.37, 10.81], [2.36, 2.36, 14.12], [0.0, 0.0, 14.12], [0.0, 0.0, 17.46], [2.36, 2.36, 17.46], [2.32, 2.38, 20.86], [-9.45, 18.86, 20.76], [-9.47, 18.86, 24.04], [-11.83, 16.49, 24.16], [-2.36, 2.36, 7.55], [0.0, 4.73, 7.42], [0.01, 4.73, 10.77], [-2.36, 2.37, 10.81], [-2.36, 2.36, 14.12], [0.0, 4.72, 14.12], [0.0, 4.72, 17.46], [-2.36, 2.36, 17.46], [2.31, 7.09, 20.86], [-0.01, 4.69, 20.79], [-0.17, 4.77, 24.3], [2.36, 6.96, 24.11], [-9.81, 11.18, 46.22], [-12.5, 13.21, 46.34], [-8.28, 14.55, 46.16], [2.96, 3.3, 46.08], [-0.72, 1.8, 45.86], [0.25, 5.45, 45.82], [-6.96, 15.91, 45.8], [1.56, 4.12, 44.91], [-9.32, 18.57, 44.92], [-0.23, 5.78, 43.57], [0.15, 2.55, 44.23], [-7.18, 16.42, 43.62], [0.48, 7.92, 42.87], [-1.09, 3.64, 42.99], [2.09, 4.96, 43.14], [-13.01, 15.32, 43.25], [-10.57, 13.17, 43.06], [-2.15, 9.99, 42.95], [-9.15, 16.87, 43.26], [-2.45, 6.53, 43.12], [-5.42, 9.17, 42.8], [-4.27, 12.4, 42.66], [-7.95, 11.3, 42.75], [-6.73, 14.83, 42.46], [-1.49, 8.18, 42.44], [-6.83, 10.04, 41.66], [-3.99, 10.43, 41.3], [-9.95, 11.61, 41.38], [-8.3, 8.56, 40.97], [-1.59, 8.14, 40.23], [-8.51, 13.15, 40.02], [-9.6, 9.67, 39.92], [-5.96, 10.73, 39.95], [-2.7, 11.88, 39.83], [-0.14, 9.46, 39.76], [-10.82, 15.52, 39.73], [-3.47, 8.67, 39.72], [-11.62, 12.17, 39.7], [0.12, 0.54, 39.61], [1.3, 3.81, 39.48], [-2.36, 2.74, 39.52], [-1.13, 6.35, 39.46], [-10.29, 13.63, 39.24], [-1.26, 1.42, 38.45], [1.59, 1.8, 38.13], [0.4, 7.72, 38.14], [1.99, 4.66, 37.79], [-10.2, 13.7, 37.04], [-2.95, 4.55, 36.83], [0.68, 5.78, 36.73], [-0.39, 2.12, 36.76], [2.86, 3.27, 36.64], [-8.74, 15.02, 36.57], [-5.26, 6.91, 36.54], [-12.08, 14.23, 36.53], [-1.33, 8.29, 36.51], [-3.76, 10.82, 36.42], [-7.3, 9.37, 36.3], [-6.24, 13.03, 36.33], [-9.74, 11.91, 36.27], [-4.73, 5.02, 36.05], [-5.14, 11.71, 35.26], [-7.02, 7.36, 34.94], [-8.21, 13.28, 34.95], [-6.62, 10.22, 34.6], [-4.63, 5.1, 33.85], [-6.83, 14.83, 33.64], [-7.92, 11.34, 33.54], [-4.28, 12.41, 33.58], [-5.75, 8.83, 33.45], [-3.18, 6.42, 33.39], [-9.14, 17.2, 33.35], [-1.79, 10.34, 33.34], [-9.94, 13.85, 33.33], [1.8, 2.22, 33.23], [2.98, 5.48, 33.11], [-0.68, 4.42, 33.14], [0.54, 8.03, 33.08], [-8.61, 15.31, 32.86], [0.42, 3.1, 32.08], [3.26, 3.51, 31.77], [-2.63, 4.72, 31.75], [-1.07, 1.63, 31.4], [-8.68, 15.2, 30.65], [-1.11, 6.25, 30.62], [-2.34, 2.76, 30.32], [1.29, 3.8, 30.4], [-0.21, 0.22, 30.25], [-7.05, 16.18, 29.92], [-3.18, 8.73, 29.96], [-10.49, 15.84, 30.11], [-4.18, 5.41, 30.01], [-6.37, 7.82, 29.93], [-5.46, 11.54, 29.96], [-8.87, 10.03, 30.25], [-8.41, 13.22, 30.24], [-2.73, 6.76, 29.58], [-7.79, 8.84, 28.98], [-4.93, 9.0, 28.39], [-6.3, 13.96, 29.57], [-4.62, 12.17, 28.25], [-2.26, 6.73, 27.39], [-5.91, 13.48, 27.31], [-7.06, 9.72, 27.32], [-3.75, 10.73, 27.13], [-0.76, 7.99, 27.21], [-4.26, 7.43, 26.86], [-2.16, 4.84, 26.79]], "relaxed_positions_A": [[-7.08, 11.81, 7.55], [-9.44, 9.45, 7.42], [-9.44, 9.45, 10.77], [-7.08, 11.81, 10.81], [-7.08, 11.81, 14.12], [-9.45, 9.45, 14.12], [-9.45, 9.45, 17.46], [-7.08, 11.81, 17.46], [-7.08, 11.81, 20.8], [-4.72, 14.17, 20.79], [-4.69, 14.16, 24.11], [-7.08, 11.81, 24.13], [-11.8, 11.81, 7.55], [-9.44, 14.17, 7.42], [-9.44, 14.17, 10.77], [-11.8, 11.81, 10.81], [-11.81, 11.81, 14.12], [-9.45, 14.17, 14.12], [-9.45, 14.17, 17.46], [-11.81, 11.81, 17.46], [-7.09, 16.51, 20.84], [-9.46, 14.16, 20.78], [-9.48, 14.16, 24.05], [-7.09, 16.49, 24.23], [-2.36, 7.09, 7.55], [-4.72, 4.73, 7.42], [-4.72, 4.73, 10.77], [-2.36, 7.09, 10.81], [-2.36, 7.08, 14.12], [-4.72, 4.72, 14.12], [-4.72, 4.72, 17.46], [-2.36, 7.08, 17.46], [-2.36, 7.08, 20.69], [-4.72, 4.72, 20.81], [-4.65, 4.7, 24.4], [-2.37, 7.17, 23.84], [-7.08, 7.09, 7.55], [-4.72, 9.45, 7.42], [-4.72, 9.45, 10.77], [-7.08, 7.09, 10.81], [-7.08, 7.08, 14.12], [-4.72, 9.45, 14.12], [-4.72, 9.45, 17.46], [-7.08, 7.08, 17.46], [-7.05, 7.07, 20.78], [-4.72, 9.47, 20.75], [-4.68, 9.47, 24.07], [-7.02, 7.12, 24.04], [-11.8, 16.53, 7.55], [-14.16, 14.17, 7.42], [-14.16, 14.17, 10.77], [2.36, 2.37, 10.81], [2.36, 2.36, 14.12], [0.0, 0.0, 14.12], [0.0, 0.0, 17.46], [2.36, 2.36, 17.46], [2.33, 2.36, 20.85], [-9.45, 18.87, 20.78], [-9.47, 18.86, 24.07], [-11.84, 16.5, 24.21], [-2.36, 2.36, 7.55], [0.0, 4.73, 7.42], [0.01, 4.73, 10.77], [-2.36, 2.37, 10.81], [-2.36, 2.36, 14.12], [0.0, 4.72, 14.12], [0.0, 4.72, 17.46], [-2.36, 2.36, 17.46], [2.33, 7.07, 20.84], [-0.02, 4.7, 20.81], [-0.12, 4.73, 24.24], [2.34, 6.98, 24.14], [-9.83, 11.18, 46.23], [-12.53, 13.21, 46.34], [-8.31, 14.54, 46.16], [2.93, 3.3, 46.09], [-0.75, 1.79, 45.87], [0.22, 5.45, 45.83], [-6.99, 15.91, 45.81], [1.53, 4.12, 44.92], [-9.35, 18.56, 44.93], [-0.25, 5.78, 43.58], [0.12, 2.55, 44.24], [-7.21, 16.42, 43.63], [0.45, 7.91, 42.88], [-1.11, 3.63, 43.0], [2.06, 4.96, 43.15], [-13.04, 15.31, 43.26], [-10.6, 13.16, 43.07], [-2.18, 9.99, 42.96], [-9.18, 16.86, 43.27], [-2.48, 6.52, 43.13], [-5.45, 9.16, 42.81], [-4.3, 12.4, 42.67], [-7.98, 11.3, 42.76], [-6.76, 14.82, 42.47], [-1.52, 8.18, 42.45], [-6.86, 10.04, 41.67], [-4.02, 10.42, 41.31], [-9.98, 11.61, 41.39], [-8.33, 8.55, 40.98], [-1.62, 8.14, 40.23], [-8.54, 13.15, 40.03], [-9.63, 9.66, 39.93], [-5.99, 10.73, 39.96], [-2.73, 11.87, 39.84], [-0.16, 9.46, 39.77], [-10.85, 15.52, 39.74], [-3.5, 8.66, 39.73], [-11.64, 12.17, 39.71], [0.09, 0.53, 39.62], [1.28, 3.8, 39.49], [-2.38, 2.74, 39.53], [-1.16, 6.34, 39.46], [-10.32, 13.62, 39.25], [-1.29, 1.42, 38.46], [1.56, 1.79, 38.14], [0.37, 7.72, 38.15], [1.96, 4.66, 37.8], [-10.23, 13.7, 37.05], [-2.98, 4.54, 36.84], [0.65, 5.78, 36.74], [-0.42, 2.12, 36.77], [2.83, 3.27, 36.65], [-8.77, 15.02, 36.58], [-5.29, 6.91, 36.55], [-12.11, 14.22, 36.54], [-1.36, 8.28, 36.52], [-3.79, 10.82, 36.43], [-7.33, 9.36, 36.31], [-6.27, 13.02, 36.34], [-9.77, 11.91, 36.28], [-4.76, 5.02, 36.06], [-5.17, 11.7, 35.27], [-7.04, 7.36, 34.95], [-8.23, 13.28, 34.96], [-6.65, 10.22, 34.61], [-4.66, 5.09, 33.86], [-6.86, 14.83, 33.65], [-7.95, 11.34, 33.55], [-4.31, 12.41, 33.59], [-5.78, 8.83, 33.46], [-3.21, 6.41, 33.4], [-9.17, 17.19, 33.36], [-1.82, 10.34, 33.35], [-9.97, 13.85, 33.33], [1.77, 2.21, 33.24], [2.95, 5.48, 33.12], [-0.71, 4.42, 33.15], [0.52, 8.02, 33.09], [-8.64, 15.3, 32.87], [0.38, 3.1, 32.09], [3.23, 3.5, 31.77], [-2.67, 4.74, 31.73], [-1.1, 1.63, 31.41], [-8.66, 15.19, 30.66], [-1.12, 6.26, 30.65], [-2.38, 2.76, 30.34], [1.27, 3.78, 30.4], [-0.24, 0.22, 30.26], [-7.01, 16.14, 29.94], [-3.22, 8.74, 29.96], [-10.47, 15.87, 30.13], [-4.17, 5.41, 29.98], [-6.35, 7.81, 29.93], [-5.45, 11.52, 29.96], [-8.86, 10.02, 30.23], [-8.41, 13.21, 30.26], [-2.72, 6.78, 29.56], [-7.78, 8.82, 28.97], [-4.93, 9.01, 28.35], [-6.26, 13.9, 29.59], [-4.61, 12.17, 28.23], [-2.21, 6.76, 27.39], [-5.91, 13.47, 27.3], [-7.05, 9.72, 27.31], [-3.76, 10.75, 27.09], [-0.76, 8.07, 27.23], [-4.24, 7.44, 26.86], [-2.09, 4.88, 26.79]], "largest_force_eV_per_A": 0.034}, "notes_on_the_results": {"warnings": ["The slab of TiP₂S₆ carries a field, by which its levels are put 0.20 eV lower at the interface than in its middle. The values are less sure for that.", "Alone, the slab of TiP₂S₆ has states deep in its gap, as a face that isn't fully reconstructed does. Its bare levels, the dipole and the work may therefore be far from a real surface's, and so may the line-up where the crystals hardly bond.", "The joined cell has next to no gap in r²SCAN, so the offsets depend on how the states there are filled.", "The joined cell has rearranged, moving an atom of Ti in TiP₂S₆ by 1.5 Å, and another search could end elsewhere.", "Alone, the slab of TiP₂S₆ has rearranged, moving an atom of Ti by 1.5 Å, much as in the joined cell. Its bare levels are that slab's, and the work is measured against it."]}, "run_times": ["structure search with the learned potential PET-MAD and D3 (180 atoms): 471 s on 16 vCPUs (AMD EPYC).", "r²SCAN+rVV10 potentials and edges of a bulk crystal in our DFT code, 2 runs (2 to 18 atoms): 7 to 48 s each on 16 vCPUs (AMD EPYC, Intel Xeon).", "HSE06 band edges of a bulk crystal in our DFT code, 2 runs (2 to 18 atoms): 7 to 22 s each on 16 vCPUs (AMD EPYC).", "r²SCAN+rVV10 relaxation of a slab in our DFT code, 3 runs (72 to 180 atoms): 65 to 1,003 s each on 16 vCPUs (AMD EPYC, Intel Xeon).", "r²SCAN+rVV10 single point of a slab in our DFT code, 3 runs (72 to 180 atoms): 105 to 360 s each on 16 vCPUs (AMD EPYC, Intel Xeon)."]}